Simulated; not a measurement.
{"material": "P4/nmm TaMoN(001) on F-43m ScNiSb(100)", "family": "metals on semiconductors and insulators", "design": {"substrate": "ScNiSb", "film": "TaMoN", "fit": 1}, "method": "One abrupt interface between two stoichiometric slabs in vacuum, at 0 K, with the film strained to the substrate. Indices are on the axes of each space group's standard setting. Each crystal was relaxed beforehand in r²SCAN+rVV10 in VASP. The learned potential PET-MAD ranked its faces and endings, and with D3 chose the arrangement, and but for magnetic metals and some other magnets set the film's thinning and inner displacements and each slab's far face, which DFT holds as they are. r²SCAN+rVV10 in our DFT code (PAW, 480 eV, dipole correction) relaxed up to 6 Å on each side of the interface, and the same atoms of each slab alone, for up to three pairs of endings. The values are those of the pair with the highest work of separation less the cost of its two cuts, which is the potential's less what the bare slabs gain in DFT. Band edges are those of the unstrained bulk crystals in HSE06, plus any spin–orbit shift from r²SCAN in VASP, lined up by the atoms' potentials in each slab's middle, and followed to the interface along any field there.", "check_against_measurements": {"summary": "The barriers were compared with published measurements on 249 pairs, whatever face was measured and with a pair's two barriers related by its measured gap, and were 0.45 eV off for electrons and 0.53 for holes (root mean square), with the largest misses on wide gaps. Their differences between two substrates under one metal beat predicting none, though for electrons only narrowly without the gaps of over 5 eV, but those between two metals on one substrate didn't: they were 0.44 eV off against 0.38, though 70% of those measured at 0.2 eV or more had the right sign. The works were compared with those of 62 pairs, mostly from liquid drops on ceramics or glass and then raised by 28% (the median by which the solid metals' calculated surface energies exceed their liquids' measured surface tensions), and were 0.76 J/m² too high on average, most of all on nitrides, SiC and diamond, and their differences were worse than predicting none (1.04 against 0.54 J/m²). The dipole is unchecked. Where two metals' barriers were calculated to differ by 0.65 eV or more, the measured difference was typically a third of that, so a ranking of metals is the calculation's, and may not hold in real contacts. The 25 electron barriers that were calculated at 0.6 eV or less, with 1.5 eV or more for holes, were 0.5 eV too low on average. About a fifth of the library was added after this comparison: most of its magnets, ordered alloys and semimetals, every crystal of over 24 atoms, and those with Pr, Nd or a noble gas. Eleven electron barriers with those metals, seven of them Cr's, were then 0.77 eV off, or 0.43 without Cr on BN, which was 2.2 eV too low. Three more were stopped unfinished.", "properties": {"electron barrier": {"bar": "missed, with an error in a change of substrate of 0.63 eV, against a bar of 0.40 and 1.31 for predicting no change", "least_change_taken_as_resolved": "0.65 eV"}, "hole barrier": {"bar": "missed, with an error in a change of substrate of 0.80 eV, against a bar of 0.40 and 1.71 for predicting no change", "least_change_taken_as_resolved": "0.8 eV"}}, "failed": {"a barrier's change between two metals on one substrate": "an error of 0.44 eV, against a bar of 0.40 and 0.38 for predicting no change", "work of separation": "an error in a change of 1.04 J/m², against a bar of 0.45 and 0.54 for predicting no change"}}, "known_limit": "Against measurements of liquid metals on crystals with a gap, this method's works of separation did worse than predicting no change. They are those of ideal, clean faces, and can be many times the measured ones, above all on diamond, SiC and nitrides. Our DFT code often warns that a k-mesh, which is shifted off Γ, lacks the crystal's symmetry. For 107 bulk crystals with that warning, the HSE06 gaps were within 0.1 eV of VASP's. Its effect on the slabs is untested.", "warnings": ["Nothing tests how far the two crystals would react in time, or whether this interface could be grown. Other faces, endings or oxygen contents can give very different values."], "caution": "Some of these results are doubtful; see the notes after them.", "substrate": {"formula": "ScNiSb", "space_group": "F-43m", "lattice_lengths_A": [6.066, 6.066, 6.066], "face": "(100)", "cells_in_the_ending": 2, "outer_planes_before_relaxing": "Ni, Sc₂Sb₂ at 1.5 Å", "on_the_relaxed_bare_face": "each element's outermost atom lies at a depth of 0.0 Å for Ni, 1.1 Å for Sb and 1.2 Å for Sc", "hse06_gap_eV": 0.36, "r2scan_rvv10_gap_without_spin_orbit_coupling_eV": 0.35, "spin_orbit_coupling_included": true, "bare_ionisation_energy_eV": 3.83, "bare_electron_affinity_eV": 3.47}, "film": {"formula": "TaMoN", "space_group": "P4/nmm", "lattice_lengths_A": [3.072, 3.072, 7.81], "face": "(001)", "cells_in_the_ending": 1, "outer_planes_before_relaxing": "N, Ta at 0.3 Å, Mo at 2.2 Å", "on_the_relaxed_bare_face": "each element's outermost atom lies at a depth of 0.0 Å for N, 0.4 Å for Ta and 2.2 Å for Mo", "note": "The lattice lengths are the unstrained crystal's, and the bare levels the strained film's.", "bare_work_function_eV": 2.7}, "fit": "4 cells of TaMoN(001) on 2 of ScNiSb(100), with [010] along [001], in 36.8 Å² and 96 atoms; the film is strained by −1.3% and −1.3% in the plane and +1.0% along its normal", "values": {"electron_barrier_eV": 0.26, "hole_barrier_eV": 0.1, "work_of_separation_J_per_m2": 1.78, "shortest_distance_across_A": 1.84, "interface_dipole_eV": -1.03}, "standard_errors": {}, "definitions": {"electron_barrier_eV": "The substrate's conduction edge less the Fermi level.", "hole_barrier_eV": "The Fermi level less the substrate's valence edge.", "work_of_separation_J_per_m2": "The energy to part the interface into two relaxed slabs, with the film still strained.", "shortest_distance_across_A": "The shortest distance between an atom of the substrate and one of the film.", "interface_dipole_eV": "How far joining raises the film's levels against the substrate's, from where a common vacuum level puts them."}, "search": ["the learned potential PET-MAD, with D3's dispersion, relaxed 32 placings, and has a work of separation of 1.82 J/m² for this one", "ScNiSb(100) is made neutral by a partly filled outer plane, and ends, before relaxing and in 2 cells of its face, in Ni, Sc₂Sb₂ at 1.5 Å", "TaMoN ends, before relaxing and in one cell of its face, in N, Ta at 0.3 Å, Mo at 2.2 Å"], "other_endings": [], "bonding": "shortest distance across 1.84 Å (N–Ni, the film's atom first); contacts within 1.17 times their covalent radii and 0.7 Å of both atoms' shortest: N–Ni 2.7 per nm² at 1.84 Å, Ta–Sb 5.4 per nm² at 3.23 Å, Ta–Sc 5.4 per nm² at 3.36 Å", "structure": {"cell_A": [[4.289, 4.289, 0.0], [-4.289, 4.289, 0.0], [0.0, 0.0, 53.76]], "symbols": "Ni Sc Sb Sc Sb Ni Ni Sc Sb Sc Sb Ni Ni Sc Sb Sc Sb Ni Ni Sc Sb Sc Sb Ni Ni Sc Sb Sc Sb Ni Ni Sc Sb Sc Sb Ni Ni Sc Sb Sc Sb Ni Ni Sc Sb Sc Sb Ni N Ta Mo Mo Ta N N Ta Mo Mo Ta N N Ta Mo Mo Ta N N Ta Mo Mo Ta N N Ta Mo Mo Ta N N Ta Mo Mo Ta N N Ta Mo Mo Ta N N Ta Mo Mo Ta N", "substrate_atoms": 48, "positions_from_the_learned_potential_A": [[0.0, 6.43, 7.3], [2.13, 2.14, 8.54], [-0.0, 4.22, 8.42], [-2.14, 2.14, 8.54], [-0.0, 0.06, 8.41], [-2.14, 4.29, 10.03], [2.15, 4.29, 10.03], [0.0, 8.58, 11.5], [-2.14, 2.14, 11.53], [-0.0, 4.29, 11.5], [2.14, 2.14, 11.53], [-0.0, 6.43, 13.01], [-0.0, 2.14, 13.01], [2.14, 2.14, 14.53], [0.0, 4.29, 14.53], [-2.14, 2.14, 14.53], [-4.29, 4.29, 14.53], [-2.14, 4.29, 16.05], [2.14, 4.29, 16.05], [-4.29, 4.29, 17.56], [-2.14, 2.14, 17.56], [0.0, 4.29, 17.56], [-2.14, 6.43, 17.56], [-0.0, 6.43, 19.08], [0.0, 2.14, 19.08], [-2.14, 6.43, 20.6], [0.0, 4.29, 20.6], [-2.14, 2.14, 20.6], [0.0, 0.0, 20.6], [-2.14, 4.29, 22.11], [2.14, 4.29, 22.11], [-4.29, 4.29, 23.63], [-2.14, 2.14, 23.63], [0.0, 4.29, 23.63], [2.14, 2.14, 23.63], [0.0, 6.43, 25.15], [0.0, 2.14, 25.15], [2.14, 2.15, 26.65], [-0.0, 4.29, 26.63], [-2.14, 2.15, 26.65], [-0.0, 8.58, 26.64], [-2.14, 4.29, 28.14], [2.15, 4.29, 28.14], [-0.0, 8.52, 29.63], [-2.14, 2.15, 29.67], [-0.0, 4.35, 29.63], [2.13, 2.15, 29.67], [-0.0, 2.16, 31.01], [-2.14, 2.16, 46.46], [2.15, 4.3, 46.09], [-2.14, 2.16, 44.25], [2.14, 4.3, 42.74], [-2.14, 2.16, 40.9], [2.15, 4.3, 40.56], [-2.14, 2.16, 38.62], [2.15, 4.3, 38.28], [-2.15, 2.16, 36.45], [2.15, 4.3, 34.91], [2.13, 6.45, 32.89], [2.15, 4.3, 32.74], [0.0, 4.3, 46.46], [0.0, 2.16, 46.09], [0.0, 4.3, 44.25], [-0.0, 2.16, 42.74], [0.0, 4.3, 40.9], [0.0, 2.16, 40.56], [0.0, 4.3, 38.62], [0.0, 2.16, 38.28], [0.0, 4.31, 36.43], [0.0, 2.16, 34.94], [0.01, 4.31, 33.04], [0.01, 2.16, 32.85], [0.0, 0.01, 46.46], [0.0, 6.45, 46.09], [0.0, 0.01, 44.25], [-0.0, 6.45, 42.74], [0.0, 0.02, 40.9], [0.0, 6.45, 40.56], [0.0, 0.02, 38.62], [0.0, 6.45, 38.28], [0.0, 0.01, 36.43], [0.0, 6.45, 34.92], [0.01, 0.01, 33.04], [0.01, 6.45, 32.72], [2.15, 2.16, 46.46], [-2.14, 4.3, 46.09], [2.15, 2.16, 44.25], [-2.15, 4.3, 42.74], [2.15, 2.16, 40.9], [-2.14, 4.3, 40.56], [2.15, 2.16, 38.62], [-2.14, 4.3, 38.28], [2.15, 2.16, 36.45], [-2.14, 4.3, 34.91], [-2.11, 6.45, 32.89], [-2.14, 4.3, 32.74]], "relaxed_positions_A": [[0.0, 6.43, 7.3], [2.13, 2.14, 8.54], [-0.0, 4.22, 8.42], [-2.14, 2.14, 8.54], [-0.0, 0.06, 8.41], [-2.14, 4.29, 10.03], [2.15, 4.29, 10.03], [0.0, 8.58, 11.5], [-2.14, 2.14, 11.53], [-0.0, 4.29, 11.5], [2.14, 2.14, 11.53], [0.0, 6.43, 13.01], [0.0, 2.14, 13.01], [2.14, 2.14, 14.53], [0.0, 4.29, 14.53], [-2.14, 2.14, 14.53], [-4.29, 4.29, 14.53], [-2.14, 4.29, 16.05], [2.14, 4.29, 16.05], [-4.29, 4.29, 17.56], [-2.14, 2.14, 17.56], [0.0, 4.29, 17.56], [-2.14, 6.43, 17.56], [0.0, 6.43, 19.08], [0.0, 2.14, 19.08], [-2.14, 6.43, 20.6], [0.0, 4.29, 20.6], [-2.14, 2.14, 20.6], [0.0, 0.0, 20.6], [-2.14, 4.29, 22.11], [2.14, 4.29, 22.11], [-4.29, 4.29, 23.63], [-2.14, 2.14, 23.63], [0.0, 4.29, 23.63], [2.14, 2.14, 23.63], [0.0, 6.43, 25.15], [0.0, 2.14, 25.15], [2.14, 2.15, 26.67], [0.0, 4.29, 26.65], [-2.14, 2.15, 26.67], [0.0, 8.58, 26.65], [-2.14, 4.29, 28.16], [2.15, 4.29, 28.16], [0.0, 8.48, 29.65], [-2.12, 2.15, 29.7], [0.0, 4.39, 29.65], [2.12, 2.15, 29.7], [0.0, 2.15, 31.02], [-2.14, 2.15, 46.48], [2.15, 4.3, 46.11], [-2.15, 2.15, 44.27], [2.14, 4.3, 42.76], [-2.14, 2.16, 40.92], [2.15, 4.3, 40.58], [-2.14, 2.16, 38.65], [2.15, 4.3, 38.3], [-2.14, 2.16, 36.44], [2.15, 4.3, 34.95], [2.11, 6.44, 32.94], [2.15, 4.3, 32.77], [0.0, 4.3, 46.48], [0.0, 2.15, 46.11], [-0.0, 4.3, 44.27], [-0.0, 2.15, 42.76], [0.0, 4.3, 40.92], [0.0, 2.16, 40.58], [0.0, 4.3, 38.65], [0.0, 2.16, 38.3], [0.0, 4.31, 36.44], [0.0, 2.16, 34.96], [0.0, 4.3, 33.01], [0.0, 2.15, 32.86], [0.0, 0.01, 46.48], [0.0, 6.44, 46.11], [-0.0, 0.01, 44.27], [-0.0, 6.44, 42.76], [0.0, 0.01, 40.92], [0.0, 6.44, 40.58], [0.0, 0.01, 38.65], [0.0, 6.44, 38.3], [0.0, 0.0, 36.44], [0.0, 6.44, 34.94], [0.0, 0.01, 33.01], [0.0, 6.44, 32.74], [2.14, 2.15, 46.48], [-2.14, 4.3, 46.11], [2.14, 2.15, 44.27], [-2.15, 4.3, 42.76], [2.15, 2.16, 40.92], [-2.14, 4.3, 40.58], [2.15, 2.16, 38.65], [-2.14, 4.3, 38.3], [2.15, 2.16, 36.44], [-2.14, 4.3, 34.95], [-2.11, 6.44, 32.94], [-2.14, 4.3, 32.77]], "largest_force_eV_per_A": 0.041}, "notes_on_the_results": {"warnings": ["The slab of ScNiSb carries a field, by which its levels are put 0.15 eV higher at the interface than in its middle. The values are less sure for that.", "Alone, the slab of ScNiSb has states deep in its gap, as a face that isn't fully reconstructed does. Its bare levels, the dipole and the work may therefore be far from a real surface's, and so may the line-up where the crystals hardly bond."]}, "run_times": ["structure search with the learned potential PET-MAD and D3 (96 atoms): 146 s on 16 vCPUs (AMD EPYC).", "r²SCAN+rVV10 potentials and edges of a bulk crystal in our DFT code (3 atoms): 5 s on 16 vCPUs (AMD EPYC).", "HSE06 band edges of a bulk crystal in our DFT code (3 atoms): 17 s on 16 vCPUs (AMD EPYC).", "r²SCAN+rVV10 relaxation of a slab in our DFT code, 3 runs (48 to 96 atoms): 84 to 360 s each on 16 vCPUs (AMD EPYC, Intel Xeon).", "r²SCAN+rVV10 single point of a slab in our DFT code, 3 runs (48 to 96 atoms): 33 to 370 s each on 16 vCPUs (AMD EPYC, Intel Xeon)."]}